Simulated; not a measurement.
{"material": "P2₁/m Ta₂Se₃(10-1) on Cmcm InVO₄(001)", "family": "metals on semiconductors and insulators", "design": {"substrate": "InVO4", "film": "Ta2Se3", "fit": 1}, "method": "One abrupt interface between two stoichiometric slabs in vacuum, at 0 K, with the film strained to the substrate. Indices are on the axes of each space group's standard setting. Each crystal was relaxed beforehand in r²SCAN+rVV10 in VASP. The learned potential PET-MAD ranked its faces and endings, and with D3 chose the arrangement, and but for magnetic metals and some other magnets set the film's thinning and inner displacements and each slab's far face, which DFT holds as they are. r²SCAN+rVV10 in our DFT code (PAW, 480 eV, dipole correction) relaxed up to 6 Å on each side of the interface, and the same atoms of each slab alone, for up to three pairs of endings. The values are those of the pair with the highest work of separation less the cost of its two cuts, which is the potential's less what the bare slabs gain in DFT. Band edges are those of the unstrained bulk crystals in HSE06, plus any spin–orbit shift from r²SCAN in VASP, lined up by the atoms' potentials in each slab's middle, and followed to the interface along any field there.", "check_against_measurements": {"summary": "The barriers were compared with published measurements on 249 pairs, whatever face was measured and with a pair's two barriers related by its measured gap, and were 0.45 eV off for electrons and 0.53 for holes (root mean square), with the largest misses on wide gaps. Their differences between two substrates under one metal beat predicting none, though for electrons only narrowly without the gaps of over 5 eV, but those between two metals on one substrate didn't: they were 0.44 eV off against 0.38, though 70% of those measured at 0.2 eV or more had the right sign. The works were compared with those of 62 pairs, mostly from liquid drops on ceramics or glass and then raised by 28% (the median by which the solid metals' calculated surface energies exceed their liquids' measured surface tensions), and were 0.76 J/m² too high on average, most of all on nitrides, SiC and diamond, and their differences were worse than predicting none (1.04 against 0.54 J/m²). The dipole is unchecked. Where two metals' barriers were calculated to differ by 0.65 eV or more, the measured difference was typically a third of that, so a ranking of metals is the calculation's, and may not hold in real contacts. The 25 electron barriers that were calculated at 0.6 eV or less, with 1.5 eV or more for holes, were 0.5 eV too low on average. About a fifth of the library was added after this comparison: most of its magnets, ordered alloys and semimetals, every crystal of over 24 atoms, and those with Pr, Nd or a noble gas. Eleven electron barriers with those metals, seven of them Cr's, were then 0.77 eV off, or 0.43 without Cr on BN, which was 2.2 eV too low. Three more were stopped unfinished.", "properties": {"electron barrier": {"bar": "missed, with an error in a change of substrate of 0.63 eV, against a bar of 0.40 and 1.31 for predicting no change", "least_change_taken_as_resolved": "0.65 eV"}, "hole barrier": {"bar": "missed, with an error in a change of substrate of 0.80 eV, against a bar of 0.40 and 1.71 for predicting no change", "least_change_taken_as_resolved": "0.8 eV"}}, "failed": {"a barrier's change between two metals on one substrate": "an error of 0.44 eV, against a bar of 0.40 and 0.38 for predicting no change", "work of separation": "an error in a change of 1.04 J/m², against a bar of 0.45 and 0.54 for predicting no change"}}, "known_limit": "Against measurements of liquid metals on crystals with a gap, this method's works of separation did worse than predicting no change. They are those of ideal, clean faces, and can be many times the measured ones, above all on diamond, SiC and nitrides.", "warnings": ["Nothing tests how far the two crystals would react in time, or whether this interface could be grown. Other faces, endings or oxygen contents can give very different values."], "caution": "Some of these results are doubtful; see the notes after them.", "substrate": {"formula": "InVO4", "space_group": "Cmcm", "lattice_lengths_A": [5.751, 8.446, 6.621], "face": "(001)", "cells_in_the_ending": 2, "outer_planes_before_relaxing": "InO₂, V₂O₄ at 1.7 Å", "on_the_relaxed_bare_face": "each element's outermost atom lies at a depth of 0.0 Å for O, 0.4 Å for In and 1.6 Å for V", "hse06_gap_eV": 4.65, "r2scan_rvv10_gap_without_spin_orbit_coupling_eV": 3.53, "spin_orbit_coupling_included": true, "bare_ionisation_energy_eV": 7.87, "bare_electron_affinity_eV": 3.23}, "film": {"formula": "Ta2Se3", "space_group": "P2_1/m", "lattice_lengths_A": [6.552, 3.415, 9.216], "face": "(10-1)", "cells_in_the_ending": 1, "outer_planes_before_relaxing": "Se₂, Se at 0.5 Å, Ta at 0.8 Å, Ta₂ at 1.8 Å", "on_the_relaxed_bare_face": "each element's outermost atom lies at a depth of 0.0 Å for Se and 0.9 Å for Ta", "note": "The lattice lengths are the unstrained crystal's, and the bare levels the strained film's.", "bare_work_function_eV": 4.63}, "fit": "3 cells of Ta₂Se₃(10-1) on 4 of InVO₄(001), with [111] along [1-10], in 97.2 Å² and 204 atoms; the film is strained by +0.4% and −4.7% in the plane and +2.1% along its normal", "values": {"electron_barrier_eV": 1.94, "hole_barrier_eV": 2.71, "work_of_separation_J_per_m2": 0.8, "shortest_distance_across_A": 1.97, "interface_dipole_eV": -0.53}, "standard_errors": {}, "definitions": {"electron_barrier_eV": "The substrate's conduction edge less the Fermi level.", "hole_barrier_eV": "The Fermi level less the substrate's valence edge.", "work_of_separation_J_per_m2": "The energy to part the interface into two relaxed slabs, with the film still strained.", "shortest_distance_across_A": "The shortest distance between an atom of the substrate and one of the film.", "interface_dipole_eV": "How far joining raises the film's levels against the substrate's, from where a common vacuum level puts them."}, "search": ["the learned potential PET-MAD, with D3's dispersion, relaxed 32 placings, and has a work of separation of 0.82 J/m² for this one", "InVO₄(001) is made neutral by a partly filled outer plane, and ends, before relaxing and in 2 cells of its face, in InO₂, V₂O₄ at 1.7 Å", "Ta₂Se₃ ends, before relaxing and in one cell of its face, in Se₂, Se at 0.5 Å, Ta at 0.8 Å, Ta₂ at 1.8 Å"], "other_endings": [], "bonding": "shortest distance across 1.97 Å (Ta–O, the film's atom first); contacts within 1.17 times their covalent radii and 0.7 Å of both atoms' shortest: Ta–O 2.1 per nm² at 1.97–1.99 Å, Se–In 4.1 per nm² at 2.65–2.95 Å", "structure": {"cell_A": [[-10.218, 0.0, 0.0], [3.745, -9.507, 0.0], [0.0, 0.0, 44.8]], "symbols": "In O O V O O V O O O O In In O O V O O V O O O O In In O O V O O V O O O O In In O O V O O V O O O O In In O O V O O V O O O O In In O O V O O V O O O O In In O O V O O V O O O O In In O O V O O V O O O O In In O O V O O V O O O O In In O O V O O V O O O O In In O O V O O V O O O O In In O O V O O V O O O O In Se Se Se Ta Ta Ta Ta Se Se Se Se Se Se Ta Ta Ta Ta Se Se Se Se Se Se Ta Ta Ta Ta Se Se Se Se Se Se Ta Ta Ta Ta Se Se Se Se Se Se Ta Ta Ta Ta Se Se Se Se Se Se Ta Ta Ta Ta Se Se Se", "substrate_atoms": 144, "positions_from_the_learned_potential_A": [[-8.17, -4.29, 7.11], [0.22, -3.48, 6.86], [-6.26, -3.8, 6.68], [-0.58, -2.94, 8.32], [-2.16, -3.46, 8.43], [-0.39, -1.13, 8.35], [-4.04, -7.77, 8.27], [-5.65, -8.04, 8.92], [-3.71, -6.13, 8.31], [0.13, -3.56, 9.68], [-4.89, -3.78, 9.32], [1.83, -4.74, 10.21], [-3.16, -4.76, 9.88], [-1.47, -5.92, 10.36], [-6.63, -5.89, 10.42], [-2.61, -1.74, 11.73], [-0.96, -1.08, 11.77], [-2.66, -3.5, 11.68], [-5.8, -6.44, 11.74], [-4.17, -5.76, 11.67], [-5.85, -8.22, 11.81], [-1.49, -5.94, 13.11], [-6.6, -5.94, 13.11], [1.87, -4.75, 13.39], [-3.24, -4.75, 13.39], [0.13, -3.56, 13.68], [-4.98, -3.56, 13.68], [-0.66, -3.03, 15.05], [-2.3, -3.7, 15.05], [-0.64, -1.26, 15.05], [-3.89, -7.78, 15.05], [-5.53, -8.45, 15.05], [-3.87, -6.01, 15.05], [0.13, -3.56, 16.42], [-4.98, -3.56, 16.42], [1.87, -4.75, 16.7], [-3.24, -4.75, 16.7], [-1.49, -5.94, 16.99], [-6.6, -5.94, 16.99], [-2.58, -1.72, 18.36], [-0.94, -1.05, 18.36], [-2.6, -3.49, 18.36], [-5.82, -6.48, 18.36], [-4.18, -5.81, 18.36], [-5.84, -8.25, 18.36], [-1.49, -5.94, 19.73], [-6.6, -5.94, 19.73], [1.87, -4.75, 20.01], [-3.24, -4.75, 20.01], [0.13, -3.56, 20.3], [-4.98, -3.56, 20.3], [-0.63, -3.03, 21.67], [-2.28, -3.69, 21.65], [-0.59, -1.27, 21.68], [-3.9, -7.8, 21.65], [-5.52, -8.5, 21.66], [-3.92, -6.02, 21.65], [0.17, -3.55, 23.03], [-4.98, -3.56, 23.04], [-8.32, -4.69, 23.54], [-3.25, -4.75, 23.24], [-1.54, -5.96, 23.46], [-6.85, -5.89, 24.5], [-2.56, -1.67, 24.84], [-1.04, -0.96, 24.92], [-2.46, -3.48, 24.84], [-5.61, -6.64, 25.28], [-4.18, -5.62, 25.01], [-5.41, -8.11, 24.57], [-1.69, -6.14, 26.22], [-5.68, -6.97, 27.03], [-3.03, -4.59, 26.47], [-6.3, -9.05, 7.11], [2.09, -8.24, 6.86], [-4.39, -8.55, 6.68], [1.29, -7.69, 8.32], [-0.28, -8.21, 8.43], [1.48, -5.88, 8.35], [-5.92, -3.01, 8.27], [-7.53, -3.29, 8.92], [-5.58, -1.38, 8.31], [2.0, -8.32, 9.68], [-3.01, -8.54, 9.32], [3.71, -9.49, 10.21], [-5.03, -0.01, 9.88], [-3.34, -1.17, 10.36], [-8.5, -1.14, 10.42], [-0.74, -6.5, 11.73], [0.91, -5.83, 11.77], [-0.79, -8.25, 11.68], [-7.67, -1.69, 11.74], [-6.04, -1.01, 11.67], [-7.73, -3.47, 11.81], [-3.36, -1.19, 13.11], [-8.47, -1.19, 13.11], [0.0, 0.0, 13.39], [-5.11, -0.0, 13.39], [2.0, -8.32, 13.68], [-3.11, -8.32, 13.68], [1.22, -7.78, 15.05], [-0.42, -8.45, 15.05], [1.24, -6.01, 15.05], [-5.77, -3.03, 15.05], [-7.41, -3.7, 15.05], [-5.75, -1.26, 15.05], [2.0, -8.32, 16.42], [-3.11, -8.32, 16.42], [0.0, 0.0, 16.7], [-5.11, -0.0, 16.7], [-3.36, -1.19, 16.99], [-8.47, -1.19, 16.99], [-0.71, -6.48, 18.36], [0.93, -5.81, 18.36], [-0.73, -8.25, 18.36], [-7.69, -1.72, 18.36], [-6.05, -1.05, 18.36], [-7.71, -3.49, 18.36], [-3.36, -1.19, 19.73], [-8.47, -1.19, 19.73], [0.0, 0.0, 20.01], [-5.11, -0.0, 20.01], [2.0, -8.32, 20.3], [-3.11, -8.32, 20.3], [1.24, -7.76, 21.67], [-0.41, -8.44, 21.64], [1.32, -6.0, 21.74], [-5.78, -3.06, 21.67], [-7.38, -3.77, 21.76], [-5.79, -1.29, 21.63], [2.03, -8.29, 23.02], [-3.09, -8.34, 23.0], [-6.48, -9.5, 23.36], [-5.12, -0.04, 23.22], [-3.36, -1.19, 23.47], [-8.61, -1.18, 24.01], [-0.77, -6.49, 24.83], [0.72, -5.76, 24.94], [-0.66, -8.29, 24.83], [-7.7, -1.67, 25.29], [-6.07, -0.99, 24.96], [-7.68, -3.33, 25.17], [-3.45, -1.28, 26.23], [-8.07, -1.09, 26.94], [-1.3, -9.45, 26.44], [-1.85, -6.03, 38.07], [-4.15, -8.59, 38.12], [2.75, -7.93, 37.73], [-2.05, -0.65, 37.17], [-2.4, -8.02, 36.38], [-5.31, -7.22, 36.28], [2.09, -8.21, 35.15], [-2.78, -0.96, 34.78], [-3.53, -6.63, 34.58], [-5.72, -9.14, 34.44], [2.03, -8.26, 32.13], [-1.54, -7.65, 32.05], [-4.81, -6.98, 31.54], [-5.88, -9.22, 31.18], [-2.26, -0.65, 30.29], [-2.6, -6.34, 30.22], [-5.46, -7.31, 28.97], [-0.22, -0.01, 28.73], [0.38, -8.75, 28.44], [-2.99, -8.18, 28.35], [-0.6, -9.2, 38.07], [-6.65, -2.25, 38.12], [0.25, -1.59, 37.73], [-0.8, -3.82, 37.17], [-4.89, -1.68, 36.38], [-7.81, -0.88, 36.28], [-0.41, -1.87, 35.15], [-1.53, -4.13, 34.78], [-6.03, -0.29, 34.58], [-8.22, -2.8, 34.44], [-0.53, -1.87, 32.14], [-4.01, -1.21, 32.08], [-7.3, -0.61, 31.52], [-8.4, -2.86, 31.3], [-1.05, -3.76, 30.41], [-1.37, -9.4, 30.22], [-8.05, -0.87, 28.97], [1.07, -3.17, 28.83], [-2.16, -2.55, 28.48], [-5.6, -1.88, 28.5], [-3.1, -2.86, 38.07], [-5.4, -5.42, 38.12], [1.5, -4.76, 37.73], [0.45, -6.99, 37.17], [-3.65, -4.85, 36.38], [-6.56, -4.05, 36.28], [0.84, -5.04, 35.15], [-0.28, -7.3, 34.78], [-4.78, -3.46, 34.58], [-6.97, -5.97, 34.44], [0.73, -5.08, 32.19], [-2.84, -4.48, 31.99], [-6.03, -3.71, 31.74], [-7.13, -5.96, 31.34], [0.32, -7.14, 30.4], [-3.93, -2.92, 30.27], [-6.82, -4.03, 29.32], [2.37, -6.3, 28.88], [-0.78, -5.6, 28.69], [-4.37, -4.96, 28.69]], "relaxed_positions_A": [[-8.17, -4.29, 7.11], [0.22, -3.48, 6.86], [-6.26, -3.8, 6.68], [-0.58, -2.94, 8.32], [-2.16, -3.46, 8.43], [-0.39, -1.13, 8.35], [-4.04, -7.77, 8.27], [-5.65, -8.04, 8.92], [-3.71, -6.13, 8.31], [0.13, -3.56, 9.68], [-4.89, -3.78, 9.32], [1.83, -4.74, 10.21], [-3.16, -4.76, 9.88], [-1.47, -5.92, 10.36], [-6.63, -5.89, 10.42], [-2.61, -1.74, 11.73], [-0.96, -1.08, 11.77], [-2.66, -3.5, 11.68], [-5.8, -6.44, 11.74], [-4.17, -5.76, 11.67], [-5.85, -8.22, 11.81], [-1.49, -5.94, 13.11], [-6.6, -5.94, 13.11], [1.87, -4.75, 13.39], [-3.24, -4.75, 13.39], [0.13, -3.56, 13.68], [-4.98, -3.56, 13.68], [-0.66, -3.03, 15.05], [-2.3, -3.7, 15.05], [-0.64, -1.26, 15.05], [-3.89, -7.78, 15.05], [-5.53, -8.45, 15.05], [-3.87, -6.01, 15.05], [0.13, -3.56, 16.42], [-4.98, -3.56, 16.42], [1.87, -4.75, 16.7], [-3.24, -4.75, 16.7], [-1.49, -5.94, 16.99], [-6.6, -5.94, 16.99], [-2.58, -1.72, 18.36], [-0.94, -1.05, 18.36], [-2.6, -3.49, 18.36], [-5.82, -6.48, 18.36], [-4.18, -5.81, 18.36], [-5.84, -8.25, 18.36], [-1.49, -5.94, 19.73], [-6.6, -5.94, 19.73], [1.87, -4.75, 20.01], [-3.24, -4.75, 20.01], [0.13, -3.56, 20.3], [-4.98, -3.56, 20.3], [-0.65, -3.02, 21.66], [-2.3, -3.68, 21.64], [-0.61, -1.26, 21.66], [-3.9, -7.8, 21.66], [-5.52, -8.48, 21.64], [-3.92, -6.02, 21.65], [0.15, -3.53, 23.03], [-4.99, -3.56, 23.03], [-8.36, -4.68, 23.51], [-3.25, -4.75, 23.25], [-1.54, -5.99, 23.39], [-6.87, -5.87, 24.41], [-2.51, -1.69, 24.84], [-0.98, -1.01, 24.86], [-2.42, -3.49, 24.84], [-5.64, -6.62, 25.23], [-4.22, -5.57, 25.01], [-5.4, -8.09, 24.53], [-1.77, -6.23, 26.13], [-5.79, -6.92, 26.97], [-3.0, -4.62, 26.47], [-6.3, -9.05, 7.11], [2.09, -8.24, 6.86], [-4.39, -8.55, 6.68], [1.29, -7.69, 8.32], [-0.28, -8.21, 8.43], [1.48, -5.88, 8.35], [-5.92, -3.01, 8.27], [-7.53, -3.29, 8.92], [-5.58, -1.38, 8.31], [2.0, -8.32, 9.68], [-3.01, -8.54, 9.32], [3.71, -9.49, 10.21], [-5.03, -0.01, 9.88], [-3.34, -1.17, 10.36], [-8.5, -1.14, 10.42], [-0.74, -6.5, 11.73], [0.91, -5.83, 11.77], [-0.79, -8.25, 11.68], [-7.67, -1.69, 11.74], [-6.04, -1.01, 11.67], [-7.73, -3.47, 11.81], [-3.36, -1.19, 13.11], [-8.47, -1.19, 13.11], [0.0, 0.0, 13.39], [-5.11, 0.0, 13.39], [2.0, -8.32, 13.68], [-3.11, -8.32, 13.68], [1.22, -7.78, 15.05], [-0.42, -8.45, 15.05], [1.24, -6.01, 15.05], [-5.77, -3.03, 15.05], [-7.41, -3.7, 15.05], [-5.75, -1.26, 15.05], [2.0, -8.32, 16.42], [-3.11, -8.32, 16.42], [0.0, 0.0, 16.7], [-5.11, 0.0, 16.7], [-3.36, -1.19, 16.99], [-8.47, -1.19, 16.99], [-0.71, -6.48, 18.36], [0.93, -5.81, 18.36], [-0.73, -8.25, 18.36], [-7.69, -1.72, 18.36], [-6.05, -1.05, 18.36], [-7.71, -3.49, 18.36], [-3.36, -1.19, 19.73], [-8.47, -1.19, 19.73], [0.0, 0.0, 20.01], [-5.11, 0.0, 20.01], [2.0, -8.32, 20.3], [-3.11, -8.32, 20.3], [1.23, -7.76, 21.66], [-0.41, -8.45, 21.64], [1.29, -5.99, 21.72], [-5.78, -3.06, 21.66], [-7.4, -3.76, 21.74], [-5.8, -1.29, 21.62], [2.02, -8.28, 23.03], [-3.09, -8.36, 22.99], [-6.47, -9.48, 23.33], [-5.11, -0.07, 23.22], [-3.35, -1.23, 23.49], [-8.55, -1.16, 23.9], [-0.78, -6.53, 24.77], [0.69, -5.74, 24.93], [-0.6, -8.31, 24.78], [-7.72, -1.64, 25.24], [-6.07, -1.0, 24.97], [-7.72, -3.3, 25.13], [-3.35, -1.26, 26.25], [-8.19, -1.02, 26.86], [-1.23, -9.47, 26.42], [-2.01, -5.95, 38.16], [-4.31, -8.51, 38.22], [2.59, -7.86, 37.82], [-2.21, -0.58, 37.27], [-2.56, -7.94, 36.48], [-5.47, -7.14, 36.38], [1.93, -8.13, 35.25], [-2.94, -0.89, 34.88], [-3.69, -6.55, 34.68], [-5.88, -9.06, 34.53], [1.85, -8.17, 32.18], [-1.72, -7.57, 32.12], [-5.02, -6.91, 31.5], [-6.1, -9.13, 31.1], [-2.42, -0.56, 30.36], [-2.73, -6.29, 30.19], [-5.54, -7.33, 28.88], [-0.41, 0.07, 28.62], [0.24, -8.63, 28.54], [-3.05, -8.09, 28.28], [-0.76, -9.12, 38.16], [-6.81, -2.17, 38.22], [0.09, -1.52, 37.82], [-0.96, -3.75, 37.27], [-5.06, -1.6, 36.48], [-7.97, -0.8, 36.38], [-0.57, -1.8, 35.25], [-1.69, -4.06, 34.88], [-6.19, -0.21, 34.68], [-8.38, -2.72, 34.53], [-0.65, -1.8, 32.16], [-4.2, -1.14, 32.06], [-7.53, -0.57, 31.43], [-8.49, -2.93, 31.43], [-1.1, -3.84, 30.5], [-1.57, -9.22, 30.22], [-8.23, -0.64, 28.81], [0.99, -3.04, 28.97], [-2.24, -2.49, 28.62], [-5.72, -1.8, 28.53], [-3.26, -2.78, 38.16], [-5.56, -5.34, 38.22], [1.34, -4.69, 37.82], [0.29, -6.92, 37.27], [-3.81, -4.77, 36.48], [-6.72, -3.97, 36.38], [0.68, -4.96, 35.25], [-0.45, -7.23, 34.88], [-4.94, -3.38, 34.68], [-7.13, -5.89, 34.53], [0.52, -5.03, 32.38], [-2.96, -4.46, 32.06], [-6.13, -3.66, 31.84], [-7.34, -5.8, 31.45], [0.12, -6.92, 30.48], [-4.03, -2.94, 30.31], [-6.93, -3.96, 29.42], [2.27, -6.21, 28.98], [-0.91, -5.49, 28.6], [-4.48, -4.9, 28.65]], "largest_force_eV_per_A": 0.058}, "notes_on_the_results": {"warnings": ["InVO₄'s bare levels, and so the dipole, are those of its partly filled plane, and may be far from a real surface's. So may the line-up, where the crystals hardly bond.", "The joined cell has rearranged, moving an atom of O in InVO₄ by 1.4 Å, and another search could end elsewhere.", "Alone, the slab of InVO₄ has rearranged, moving an atom of O by 1.3 Å. Its bare levels are that slab's, and the work is measured against it."]}, "run_times": ["structure search with the learned potential PET-MAD and D3 (204 atoms): 406 s on 16 vCPUs (Intel Xeon).", "r²SCAN+rVV10 potentials and edges of a bulk crystal in our DFT code (12 atoms): 9 s on 16 vCPUs (AMD EPYC).", "HSE06 band edges of a bulk crystal in our DFT code (12 atoms): 11 s on 16 vCPUs (Intel Xeon).", "r²SCAN+rVV10 relaxation of a slab in our DFT code, 3 runs (60 to 204 atoms): 61 to 2,270 s each on 16 vCPUs (AMD EPYC).", "r²SCAN+rVV10 single point of a slab in our DFT code (204 atoms): 427 s on 60 vCPUs (Intel Xeon).", "r²SCAN+rVV10 single point of a slab in our DFT code, 2 runs (60 to 144 atoms): 65 to 170 s each on 16 vCPUs (AMD EPYC)."]}